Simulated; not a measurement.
{"material": "R-3m YOF(0001) on Pmn2₁ Ag₃AsS₄(010)", "family": "junctions of semiconductors and insulators", "design": {"substrate": "Ag3AsS4", "film": "YOF", "fit": 1}, "method": "One abrupt interface between two stoichiometric slabs in vacuum, at 0 K, with the film strained to the substrate. Indices are on the axes of each space group's standard setting. Each crystal was relaxed beforehand in r²SCAN+rVV10 in VASP. The learned potential PET-MAD ranked its faces and endings, and with D3 chose the arrangement, and but for magnetic metals and some other magnets set the film's thinning and inner displacements and each slab's far face, which DFT holds as they are. r²SCAN+rVV10 in our DFT code (PAW, 480 eV, dipole correction) relaxed up to 6 Å on each side of the interface, and the same atoms of each slab alone, for up to three pairs of endings. The values are those of the pair with the highest work of separation less the cost of its two cuts, which is the potential's less what the bare slabs gain in DFT. Band edges are those of the unstrained bulk crystals in HSE06, plus any spin–orbit shift from r²SCAN in VASP, lined up by the atoms' potentials in each slab's middle, and followed to the interface along any field there.", "check_against_measurements": {"summary": "The valence offsets were compared with published measurements on 103 pairs, whatever face was measured, and the conduction offsets on 40, many of them derived from measured gaps. They were 0.91 and 0.93 eV off (root mean square). Half of the valence offsets were within 0.38 eV, but 19 missed by over 1 eV, and the worst by 3.9 eV. Sorted afterwards, those with a face that is said to be made neutral by a partly filled plane, or with a warning of a field, did no better than predicting no change, and those with a gap of over 6 eV were about 1.2 eV off. The work and the dipole are unchecked. About a fifth of the library was added after this comparison: most of its magnets, ordered alloys and semimetals, every crystal of over 24 atoms, and those with Pr, Nd or a noble gas.", "properties": {"valence offset": {"bar": "missed, with a mean error in a change of 0.92 eV, against a bar of 0.35 and 1.76 for predicting no change", "least_change_taken_as_resolved": "0.95 eV"}, "conduction offset": {"bar": "missed, with a mean error in a change of 0.70 eV, against a bar of 0.35 and 1.42 for predicting no change", "least_change_taken_as_resolved": "0.95 eV"}}}, "known_limit": "Our DFT code often warns that a k-mesh, which is shifted off Γ, lacks the crystal's symmetry. For 107 bulk crystals with that warning, the HSE06 gaps were within 0.1 eV of VASP's. Its effect on the slabs is untested.", "warnings": ["Nothing tests how far the two crystals would react in time, or whether this interface could be grown. Other faces, endings or oxygen contents can give very different values."], "substrate": {"formula": "Ag3AsS4", "space_group": "Pmn2_1", "lattice_lengths_A": [7.725, 6.966, 6.558], "face": "(010)", "cells_in_the_ending": 1, "outer_planes_before_relaxing": "S₂, Ag₂ at 0.3 Å, AgAsS at 1.2 Å, S at 1.7 Å", "on_the_relaxed_bare_face": "each element's outermost atom lies at a depth of 0.0 Å for S, 1.0 Å for Ag and 1.1 Å for As", "hse06_gap_eV": 1.59, "r2scan_rvv10_gap_without_spin_orbit_coupling_eV": 0.87, "spin_orbit_coupling_included": true, "bare_ionisation_energy_eV": 6.25, "bare_electron_affinity_eV": 4.66}, "film": {"formula": "YOF", "space_group": "R-3m", "lattice_lengths_A": [3.786, 3.786, 18.832], "face": "(0001)", "cells_in_the_ending": 1, "outer_planes_before_relaxing": "F, Y at 1.0 Å, O at 1.6 Å", "on_the_relaxed_bare_face": "each element's outermost atom lies at a depth of 0.0 Å for F, 1.0 Å for Y and 1.6 Å for O", "note": "The lattice lengths are the unstrained crystal's, and the bare levels the strained film's.", "hse06_gap_eV": 6.66, "r2scan_rvv10_gap_without_spin_orbit_coupling_eV": 5.47, "spin_orbit_coupling_included": true, "bare_ionisation_energy_eV": 7.5, "bare_electron_affinity_eV": 0.84}, "fit": "4 cells of YOF(0001) on 1 of Ag₃AsS₄(010), with [10-10] along [001], in 50.7 Å² and 136 atoms; the film is strained by +2.0% and +0.0% in the plane and −0.8% along its normal", "values": {"valence_offset_eV": -1.46, "conduction_offset_eV": 3.61, "work_of_separation_J_per_m2": 0.4, "shortest_distance_across_A": 2.61, "interface_dipole_eV": -0.2, "alignment": "straddling (type I), with the lower conduction edge in Ag₃AsS₄ and the higher valence edge in Ag₃AsS₄"}, "standard_errors": {}, "definitions": {"valence_offset_eV": "The film's valence edge less the substrate's.", "conduction_offset_eV": "The film's conduction edge less the substrate's.", "work_of_separation_J_per_m2": "The energy to part the interface into two relaxed slabs, with the film still strained.", "shortest_distance_across_A": "The shortest distance between an atom of the substrate and one of the film.", "interface_dipole_eV": "How far joining raises the film's levels against the substrate's, from where a common vacuum level puts them."}, "search": ["the learned potential PET-MAD, with D3's dispersion, relaxed 32 placings, and has a work of separation of 0.42 J/m² for this one", "Ag₃AsS₄ ends, before relaxing and in one cell of its face, in S₂, Ag₂ at 0.3 Å, AgAsS at 1.2 Å, S at 1.7 Å", "YOF ends, before relaxing and in one cell of its face, in F, Y at 1.0 Å, O at 1.6 Å"], "other_endings": [], "bonding": "shortest distance across 2.61 Å (F–Ag, the film's atom first); contacts within 1.17 times their covalent radii and 0.7 Å of both atoms' shortest: Y–S 3.9 per nm² at 3.11–3.12 Å", "structure": {"cell_A": [[6.558, 0.0, 0.0], [0.0, 7.725, 0.0], [0.0, 0.0, 60.48]], "symbols": "S S Ag Ag As S Ag S S Ag S As Ag Ag S S S S Ag Ag As S Ag S S Ag S As Ag Ag S S S S Ag Ag As S Ag S S Ag S As Ag Ag S S S S Ag Ag As S Ag S S Ag S As Ag Ag S S F Y O O Y F F Y O O Y F F Y O O Y F F Y O O Y F F Y O O Y F F Y O O Y F F Y O O Y F F Y O O Y F F Y O O Y F F Y O O Y F F Y O O Y F F Y O O Y F", "substrate_atoms": 64, "positions_from_the_learned_potential_A": [[6.11, 2.11, 7.59], [6.11, 5.63, 7.6], [3.9, 1.76, 8.56], [3.9, 5.95, 8.56], [0.22, 3.87, 8.72], [2.41, 3.86, 8.66], [6.39, 0.01, 9.01], [2.48, 0.0, 9.53], [5.9, 3.86, 10.76], [3.29, 3.86, 11.07], [5.66, 7.72, 11.46], [3.47, 7.72, 11.5], [0.34, 2.12, 12.26], [0.34, 5.61, 12.26], [2.79, 1.78, 12.56], [2.79, 5.94, 12.56], [6.07, 2.08, 14.69], [6.07, 5.64, 14.69], [3.62, 1.75, 15.0], [3.62, 5.98, 15.0], [0.19, 3.86, 15.79], [2.37, 3.86, 15.8], [6.53, 0.0, 16.05], [2.55, 0.0, 16.44], [5.83, 3.86, 17.79], [3.25, 3.86, 18.17], [5.65, 0.0, 18.42], [3.47, 0.0, 18.43], [0.34, 2.12, 19.22], [0.34, 5.61, 19.22], [2.79, 1.78, 19.53], [2.79, 5.94, 19.53], [6.07, 2.08, 21.66], [6.07, 5.64, 21.66], [3.62, 1.75, 21.96], [3.62, 5.98, 21.96], [0.19, 3.86, 22.76], [2.37, 3.86, 22.77], [6.53, 0.0, 23.02], [2.55, 0.0, 23.4], [5.83, 3.86, 24.75], [3.25, 3.86, 25.13], [5.65, 0.0, 25.39], [3.47, 0.0, 25.39], [0.34, 2.12, 26.19], [0.34, 5.61, 26.19], [2.79, 1.78, 26.5], [2.79, 5.94, 26.5], [6.07, 2.08, 28.62], [6.07, 5.64, 28.62], [3.62, 1.66, 28.95], [3.62, 6.06, 28.94], [0.19, 3.86, 29.7], [2.38, 3.86, 29.6], [6.49, 0.0, 30.09], [2.56, 7.72, 30.45], [5.77, 3.86, 31.67], [3.11, 3.83, 31.98], [5.7, 7.71, 32.52], [3.5, 7.71, 32.45], [0.51, 2.11, 32.82], [0.52, 5.58, 32.84], [2.86, 1.82, 33.45], [2.87, 5.86, 33.44], [2.6, 1.91, 52.89], [3.71, 7.7, 51.85], [1.51, 7.7, 51.29], [3.72, 7.7, 49.61], [4.8, 5.77, 49.05], [2.62, 1.91, 48.01], [4.82, 1.91, 46.65], [2.63, 1.91, 45.62], [3.72, 7.7, 45.08], [2.63, 1.91, 43.36], [3.72, 7.7, 42.82], [1.53, 7.7, 41.79], [3.74, 7.7, 40.39], [4.84, 5.77, 39.38], [2.64, 1.9, 38.81], [4.86, 1.91, 37.15], [2.67, 1.91, 36.55], [3.83, 7.7, 35.63], [2.6, 5.77, 52.89], [3.71, 3.84, 51.85], [1.51, 3.84, 51.29], [3.72, 3.84, 49.61], [4.8, 1.91, 49.05], [2.62, 5.77, 48.01], [4.82, 5.77, 46.65], [2.63, 5.77, 45.62], [3.72, 3.84, 45.08], [2.63, 5.77, 43.36], [3.72, 3.84, 42.82], [1.53, 3.84, 41.79], [3.74, 3.84, 40.39], [4.84, 1.91, 39.38], [2.64, 5.77, 38.81], [4.86, 5.76, 37.15], [2.68, 5.77, 36.55], [3.8, 3.84, 35.56], [5.88, 3.84, 52.89], [0.43, 1.9, 51.85], [4.79, 1.9, 51.29], [0.44, 1.91, 49.61], [1.52, 7.7, 49.05], [5.9, 3.84, 48.01], [1.54, 3.84, 46.65], [5.91, 3.84, 45.62], [0.44, 1.91, 45.08], [5.91, 3.84, 43.36], [0.44, 1.91, 42.82], [4.81, 1.91, 41.79], [0.47, 1.9, 40.4], [1.56, 7.7, 39.36], [5.93, 3.84, 38.83], [1.58, 3.84, 37.11], [5.93, 3.84, 36.6], [0.41, 1.95, 35.47], [5.88, 7.7, 52.89], [0.43, 5.77, 51.85], [4.79, 5.77, 51.29], [0.44, 5.77, 49.61], [1.52, 3.84, 49.05], [5.9, 7.7, 48.01], [1.54, 7.7, 46.65], [5.91, 7.7, 45.62], [0.44, 5.77, 45.08], [5.91, 7.7, 43.36], [0.44, 5.77, 42.82], [4.81, 5.77, 41.79], [0.47, 5.77, 40.4], [1.57, 3.84, 39.36], [5.93, 7.7, 38.82], [1.56, 7.7, 37.09], [5.93, 7.7, 36.58], [0.4, 5.73, 35.47]], "relaxed_positions_A": [[6.11, 2.11, 7.59], [6.11, 5.63, 7.6], [3.9, 1.76, 8.56], [3.9, 5.95, 8.56], [0.22, 3.87, 8.72], [2.41, 3.86, 8.66], [6.39, 0.01, 9.01], [2.48, 0.0, 9.53], [5.9, 3.86, 10.76], [3.29, 3.86, 11.07], [5.66, 7.72, 11.46], [3.47, 7.72, 11.5], [0.34, 2.12, 12.26], [0.34, 5.61, 12.26], [2.79, 1.78, 12.56], [2.79, 5.94, 12.56], [6.07, 2.08, 14.69], [6.07, 5.64, 14.69], [3.62, 1.75, 15.0], [3.62, 5.98, 15.0], [0.19, 3.86, 15.79], [2.37, 3.86, 15.8], [6.53, 0.0, 16.05], [2.55, 0.0, 16.44], [5.83, 3.86, 17.79], [3.25, 3.86, 18.17], [5.65, 0.0, 18.42], [3.47, 0.0, 18.43], [0.34, 2.12, 19.22], [0.34, 5.61, 19.22], [2.79, 1.78, 19.53], [2.79, 5.94, 19.53], [6.07, 2.08, 21.66], [6.07, 5.64, 21.66], [3.62, 1.75, 21.96], [3.62, 5.98, 21.96], [0.19, 3.86, 22.76], [2.37, 3.86, 22.77], [6.53, 0.0, 23.02], [2.55, 0.0, 23.4], [5.83, 3.86, 24.75], [3.25, 3.86, 25.13], [5.65, 0.0, 25.39], [3.47, 0.0, 25.39], [0.34, 2.12, 26.19], [0.34, 5.61, 26.19], [2.79, 1.78, 26.5], [2.79, 5.94, 26.5], [6.07, 2.08, 28.62], [6.07, 5.64, 28.62], [3.62, 1.66, 28.95], [3.62, 6.05, 28.94], [0.19, 3.86, 29.7], [2.37, 3.86, 29.59], [6.49, 0.0, 30.06], [2.56, 7.72, 30.45], [5.78, 3.85, 31.68], [3.13, 3.84, 31.98], [5.7, 7.71, 32.49], [3.5, 7.71, 32.45], [0.52, 2.11, 32.85], [0.52, 5.59, 32.86], [2.88, 1.84, 33.45], [2.88, 5.86, 33.44], [2.6, 1.91, 52.85], [3.71, 7.7, 51.81], [1.51, 7.7, 51.25], [3.72, 7.7, 49.57], [4.8, 5.77, 49.02], [2.62, 1.91, 47.98], [4.82, 1.91, 46.62], [2.63, 1.91, 45.59], [3.72, 7.7, 45.04], [2.63, 1.91, 43.33], [3.72, 7.7, 42.78], [1.53, 7.7, 41.75], [3.74, 7.7, 40.39], [4.84, 5.77, 39.37], [2.64, 1.9, 38.8], [4.86, 1.91, 37.15], [2.68, 1.91, 36.55], [3.82, 7.7, 35.63], [2.6, 5.77, 52.85], [3.71, 3.84, 51.81], [1.51, 3.84, 51.25], [3.72, 3.84, 49.57], [4.8, 1.91, 49.02], [2.62, 5.77, 47.98], [4.82, 5.77, 46.62], [2.63, 5.77, 45.59], [3.72, 3.84, 45.04], [2.63, 5.77, 43.33], [3.72, 3.84, 42.78], [1.53, 3.84, 41.75], [3.74, 3.84, 40.39], [4.84, 1.91, 39.37], [2.64, 5.78, 38.8], [4.86, 5.77, 37.15], [2.68, 5.77, 36.55], [3.8, 3.84, 35.57], [5.88, 3.84, 52.85], [0.43, 1.91, 51.81], [4.79, 1.91, 51.25], [0.44, 1.91, 49.57], [1.52, 7.7, 49.02], [5.9, 3.84, 47.98], [1.54, 3.84, 46.62], [5.91, 3.84, 45.59], [0.44, 1.91, 45.04], [5.91, 3.84, 43.33], [0.44, 1.91, 42.78], [4.81, 1.91, 41.75], [0.47, 1.91, 40.39], [1.56, 7.7, 39.35], [5.93, 3.84, 38.83], [1.57, 3.84, 37.1], [5.92, 3.84, 36.6], [0.4, 1.95, 35.47], [5.88, 7.7, 52.85], [0.43, 5.77, 51.81], [4.79, 5.77, 51.25], [0.44, 5.77, 49.57], [1.52, 3.84, 49.02], [5.9, 7.7, 47.98], [1.54, 7.7, 46.62], [5.91, 7.7, 45.59], [0.44, 5.77, 45.04], [5.91, 7.7, 43.33], [0.44, 5.77, 42.78], [4.81, 5.77, 41.75], [0.47, 5.77, 40.39], [1.57, 3.84, 39.35], [5.93, 7.7, 38.81], [1.56, 7.7, 37.08], [5.92, 7.7, 36.58], [0.4, 5.73, 35.47]], "largest_force_eV_per_A": 0.016}, "run_times": ["structure search with the learned potential PET-MAD and D3 (136 atoms): 305 s on 16 vCPUs (AMD EPYC).", "r²SCAN+rVV10 potentials and edges of a bulk crystal in our DFT code, 2 runs (6 to 16 atoms): 11 to 13 s each on 16 vCPUs (AMD EPYC).", "HSE06 band edges of a bulk crystal in our DFT code, 2 runs (6 to 16 atoms): 9 to 12 s each on 16 vCPUs (AMD EPYC, Intel Xeon).", "r²SCAN+rVV10 relaxation of a slab in our DFT code, 3 runs (64 to 136 atoms): 49 to 388 s each on 16 vCPUs (AMD EPYC, Intel Xeon).", "r²SCAN+rVV10 single point of a slab in our DFT code, 3 runs (64 to 136 atoms): 109 to 369 s each on 16 vCPUs (Intel Xeon)."]}